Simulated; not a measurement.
{"reaction": "MoH2Cp2 + SiF(OH)(OSiH3)2 → MoH(OSiF(OSiH3)2)Cp2 + H2", "site": "SiF(OH)(OSiH3)2 stands for a silanol beside a fluoride. The surface is silica.", "what": "Exchange. It breaks Mo–H and H–O, and makes Mo–O and H–H.", "abbreviations": {"Cp": "cyclopentadienyl, C5H5"}, "about": "In area-selective deposition, unwanted growth often starts at a few sites or flaws of the surface that should stay bare. This is one first reaction at such a site, of a precursor, a fragment of one, an inhibitor, a co-reactant or a by-product. The second reactant is a small molecule that stands for one site of a surface, and its other groups only cap the bonds that would go on into the solid. It's free in the gas, so it lacks the solid's stiffness, crowding and neighbouring sites, and a cap that bends round and binds can set a value or a trend. Each molecule is taken as a monomer, though some dimerise, as many of Al's do. The entropies and rates are those of two free molecules, so they don't give a chance of sticking to a surface. The reaction was listed by rule, so the same pair may react faster in another way, and its molecules may never have been made. A complex may be held by a cap, and needn't be the lowest. Formulas show which atoms were joined at the start, and no multiple bonds.", "method": {"program": "PySCF 2.15.1, in Gaussian basis sets with density fitting. Elements beyond Kr have scalar-relativistic core potentials, and lighter ones no relativity.", "search": "The learned potential OrbMol-v2 searched each molecule's shapes, conformers and spins. It sought the path from random guesses with the bonds half made, and by drawing the free molecules together, and followed each saddle down on both sides. Isomers of one complex are taken to interconvert freely.", "structures": "The lowest few forms of each molecule and the lowest path's saddles were relaxed in ωB97X-D3(BJ), in def2-TZVP with def2-SVP on C and H. So were that path's intermediates, and the reactants' complex and the deepest one where the potential binds them by over 34 kJ/mol, in one whole spin. That functional also gave the harmonic vibrations (by finite differences), the dipoles, the Mayer bond orders and the Hirshfeld charges, whose free atoms are spherical, spin-restricted Hartree–Fock ones.", "energies": "Single points on those structures in def2-TZVPD, with no counterpoise correction. ωB97M-V is the main method, and each molecule has the spin that is lowest in it. Open shells are unrestricted, and so is a singlet saddle, pair's complex or molecule with a partly filled d shell, where ωB97X-D3(BJ) finds that lower. Those states were tested for stability only in that functional, from which the others start. The d⁰ molecules of Cr, Ru and Os were tested too, unless a doubt says otherwise, but are taken as open shells only where all four functionals prefer that by 8 kJ/mol or more, since exact exchange favours it. Other singlet molecules are restricted and untested. r²SCAN has no exact exchange, and usually puts barriers too low. Spin–orbit coupling is left out, but for the levels of free O, OH and halogen atoms, which are from separate first-order PBE0 runs in our DFT code.", "thermal_terms": "Ideal gases at 1 bar, of rigid rotors with unscaled harmonic vibrations, each in one conformer. The entropy of modes under about 100 cm⁻¹ is damped by Grimme's formula. All the methods share these terms.", "rates": "Transition-state theory from the free reactants over each saddle, with Eckart's tunnelling. That is in series with their meeting, as hard spheres 5 Å across, and with the products' parting, by detailed balance with such a meeting (or for a single product, with its falling apart at kT/h). They're forward rates, in the limit of high pressure, with any complex in a steady state. An error of 10 kJ/mol changes one eightfold at 300 °C. The shared entropies' error can be tenfold too, and isn't in the spread."}, "known_errors": ["Against measurements on small molecules, ωB97M-V missed three of our five marks. Its reaction enthalpies are off by 7 kJ/mol on average (8%) in 27 cases with no transition metal, which passed, and by 20 (24%) in 14 with one, which missed. Its 16 rates of abstraction are off threefold on average, which passed. Its 12 other rates are off twentyfold, and their changes between like cases by 106%, which missed. The worst are its only two of transition metals: Ti(NMe2)4 with NH3 is ten million times too slow, for no known reason, and Fe(CO)4 with H2, which changes spin, 20,000 times too fast. Its 20 activation energies are off by 7 kJ/mol (42%), which missed. In that order CCSD(T), which lacks that Ti case, is off by 6%, 16%, elevenfold, eightfold and 21%. Four more cases have no calculated rate. Nearly all the rates are of silanes and germanes, and none is of Mo, W, Ru, Rh or Ir, nor of an exchange between centres, a silylation, an addition to an oxo or a transfer of O.", "In 47 random cases with a rate, most of them small, a separate search from other random starts gave one over ten times higher in 1 (2%), by 300,000 times, and over ten times lower in 2.", "DFT refines only the potential's lowest saddle for a stage, unless that fails. ", "No site's model was checked against a measurement on a surface. So a small difference between two sites may be chance."], "molecules": {"MoH2Cp2": {"spin": "singlet", "reacting_bonds": ["Mo–H 1.67 Å, order 0.84"], "charges_e": ["Mo +0.35"], "dipole_D": 1.38, "symmetry_number": 2}, "SiF(OH)(OSiH3)2": {"spin": "singlet", "reacting_bonds": ["H–O 0.96 Å, order 0.93"], "dipole_D": 1.27, "symmetry_number": 1}, "MoH(OSiF(OSiH3)2)Cp2": {"spin": "singlet", "reacting_bonds": ["Mo–O 2.08 Å, order 0.58"], "charges_e": ["Mo +0.51"], "dipole_D": 6.06, "symmetry_number": 1}, "H2": {"spin": "singlet", "reacting_bonds": ["H–H 0.76 Å, order 1.00"], "dipole_D": 0.0, "symmetry_number": 2}}, "reaction_enthalpy_at_298_K_kJ_mol": {"ωB97M-V": -19.1, "PW6B95-D3(BJ)": -25.2, "PBE0-D3(BJ)": -10.8, "r²SCAN-D4": -25.7, "range": "14.9 kJ/mol, 74% of their mean size", "signs": "agree"}, "of_which_zero_point_kJ_mol": -13.6, "reaction_entropy_at_298_K_J_mol_K": -91.7, "ωB97M-V_reaction_free_energy_at_1_bar_kJ_mol": {"100 °C": 15.3, "200 °C": 24.4, "300 °C": 33.3, "400 °C": 42.0}, "paths": [{"whole_spin": "singlet", "tries": 248, "path": "The lowest found. A lower one may exist.", "stages": [{"imaginary_mode_cm-1": "588i", "enthalpy_over_the_free_reactants_at_298_K_kJ_mol": {"ωB97M-V": 141.3, "PW6B95-D3(BJ)": 132.8, "PBE0-D3(BJ)": 146.3, "r²SCAN-D4": 133.9, "range": "13.5 kJ/mol, 10% of their mean size", "signs": "agree"}, "of_which_zero_point_kJ_mol": -5.6, "entropy_at_298_K_J_mol_K": -195.2, "parting": ["Mo–H 2.34 Å, order 0.23", "H–O 1.78 Å, order 0.02"], "forming": ["Mo–O 2.76 Å, order 0.17", "H–H 0.79 Å, order 0.77"], "other_bonds_between_the_two": ["Mo–H 2.38 Å, order 0.18"], "charge_on_the_first_reactants_atoms_e": 0.62, "structure_Å": "Mo 0.00 0.00 0.00; C 0.03 -2.16 0.93; H -0.91 -2.62 1.25; C 0.81 -1.31 1.74; H 0.62 -1.08 2.79; C 1.87 -0.80 0.92; H 2.69 -0.17 1.28; C 1.73 -1.32 -0.40; H 2.41 -1.19 -1.24; C 0.56 -2.16 -0.39; H 0.18 -2.74 -1.23; C 1.10 1.89 0.44; H 2.07 1.92 0.94; C -0.17 2.03 1.09; H -0.35 2.08 2.16; C -1.15 2.04 0.08; H -2.22 2.02 0.27; C -0.53 1.87 -1.18; H -1.03 1.85 -2.15; C 0.89 1.78 -0.97; H 1.65 1.72 -1.75; H -0.26 -0.37 -1.58; H -2.01 -0.85 -0.84; O -2.26 -0.13 1.58; H -2.26 -0.72 -0.10; Si -2.23 -0.36 3.12; F -1.11 0.55 3.86; O -1.84 -1.89 3.60; Si -2.51 -2.86 4.73; H -1.73 -4.13 4.76; H -2.47 -2.24 6.08; H -3.92 -3.18 4.39; O -3.64 -0.01 3.89; Si -5.00 0.59 3.18; H -5.56 -0.37 2.19; H -4.74 1.88 2.51; H -6.00 0.81 4.26"}], "lowest_complexes_found": [{"what": "the reactants' complex", "enthalpy_over_the_free_reactants_at_298_K_kJ_mol": {"ωB97M-V": -49.4, "PW6B95-D3(BJ)": -49.4, "PBE0-D3(BJ)": -50.3, "r²SCAN-D4": -47.6, "range": "2.7 kJ/mol, 5% of their mean size", "signs": "agree"}, "entropy_at_298_K_J_mol_K": -197.1, "parting": ["Mo–H 1.67 Å, order 0.80", "H–O 0.98 Å, order 0.87"], "forming": ["Mo–O 3.60 Å, order 0.00", "H–H 1.90 Å, order 0.00"], "charge_on_the_first_reactants_atoms_e": 0.15}]}], "rates": {"°C": [100, 200, 300, 400], "log10_rate_constant_cm3_per_molecule_and_s": {"ωB97M-V": [-36.4, -32.1, -29.3, -27.3], "PW6B95-D3(BJ)": [-35.2, -31.2, -28.5, -26.6], "PBE0-D3(BJ)": [-37.1, -32.7, -29.8, -27.7], "r²SCAN-D4": [-35.3, -31.3, -28.6, -26.7], "range": [1.9, 1.5, 1.3, 1.1]}, "ωB97M-V_log10_chance_per_collision": [-26.7, -22.5, -19.8, -17.8], "ωB97M-V_limited_at_300_°C_by": "a saddle", "ωB97M-V_tunnelling_factor_at_the_highest_saddle": [1.3, 1.1, 1.1, 1.1]}, "run_times": ["search over shapes, conformers and spins, with the learned potential OrbMol-v2, 3 runs (2 to 23 atoms): 12 to 127 s each on 4 vCPUs (AMD EPYC, Intel Xeon).", "ωB97X-D3(BJ) relaxations and vibrations, and single points in four functionals, in PySCF, 2 runs (14 to 23 atoms): 922 to 2,501 s each on 8 vCPUs (AMD EPYC).", "search over shapes, conformers and spins, with the learned potential OrbMol-v2 (35 atoms): 501 s on 16 vCPUs (AMD EPYC).", "ωB97X-D3(BJ) relaxations and vibrations, and single points in four functionals, in PySCF (35 atoms): 16,775 s on 32 vCPUs (AMD EPYC).", "ωB97X-D3(BJ) relaxations and vibrations, and single points in four functionals, in PySCF (2 atoms): 8 s on 4 vCPUs (AMD EPYC).", "search for a reaction's path, with the learned potential OrbMol-v2, 2 runs (37 atoms): 4,221 to 4,516 s each on 16 vCPUs (AMD EPYC).", "ωB97X-D3(BJ) saddle search and vibrations, and single points in four functionals, in PySCF (37 atoms): 11,982 s on 32 vCPUs (AMD EPYC).", "ωB97X-D3(BJ) relaxation of a complex, its vibrations, and single points in four functionals, in PySCF (37 atoms): 10,976 s on 32 vCPUs (AMD EPYC)."]}